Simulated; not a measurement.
{"material": "P4₂/nmc HfO₂(100) on I4₁/amd HfSiO₄(101)", "family": "junctions of semiconductors and insulators", "design": {"substrate": "HfSiO4", "film": "HfO2 P4_2/nmc", "fit": 1}, "method": "One abrupt interface between two stoichiometric slabs in vacuum, at 0 K, with the film strained to the substrate. Indices are on the axes of each space group's standard setting. Each crystal was relaxed beforehand in r²SCAN+rVV10 in VASP. The learned potential PET-MAD ranked its faces and endings, and with D3 chose the arrangement, and but for magnetic metals and some other magnets set the film's thinning and inner displacements and each slab's far face, which DFT holds as they are. r²SCAN+rVV10 in our DFT code (PAW, 480 eV, dipole correction) relaxed up to 6 Å on each side of the interface, and the same atoms of each slab alone, for up to three pairs of endings. The values are those of the pair with the highest work of separation less the cost of its two cuts, which is the potential's less what the bare slabs gain in DFT. Band edges are those of the unstrained bulk crystals in HSE06, plus any spin–orbit shift from r²SCAN in VASP, lined up by the atoms' potentials in each slab's middle, and followed to the interface along any field there.", "check_against_measurements": {"summary": "The valence offsets were compared with published measurements on 103 pairs, whatever face was measured, and the conduction offsets on 40, many of them derived from measured gaps. They were 0.91 and 0.93 eV off (root mean square). Half of the valence offsets were within 0.38 eV, but 19 missed by over 1 eV, and the worst by 3.9 eV. Sorted afterwards, those with a face that is said to be made neutral by a partly filled plane, or with a warning of a field, did no better than predicting no change, and those with a gap of over 6 eV were about 1.2 eV off. The work and the dipole are unchecked. About a fifth of the library was added after this comparison: most of its magnets, ordered alloys and semimetals, every crystal of over 24 atoms, and those with Pr, Nd or a noble gas.", "properties": {"valence offset": {"bar": "missed, with a mean error in a change of 0.92 eV, against a bar of 0.35 and 1.76 for predicting no change", "least_change_taken_as_resolved": "0.95 eV"}, "conduction offset": {"bar": "missed, with a mean error in a change of 0.70 eV, against a bar of 0.35 and 1.42 for predicting no change", "least_change_taken_as_resolved": "0.95 eV"}}}, "warnings": ["Nothing tests how far the two crystals would react in time, or whether this interface could be grown. Other faces, endings or oxygen contents can give very different values."], "substrate": {"formula": "HfSiO4", "space_group": "I4_1/amd", "lattice_lengths_A": [6.557, 6.557, 5.963], "face": "(101)", "cells_in_the_ending": 1, "outer_planes_before_relaxing": "Hf, O₃ at 0.4 Å, SiO at 1.1 Å, SiO at 2.2 Å", "on_the_relaxed_bare_face": "each element's outermost atom lies at a depth of 0.0 Å for O, 0.2 Å for Hf and 0.8 Å for Si", "hse06_gap_eV": 7.29, "r2scan_rvv10_gap_without_spin_orbit_coupling_eV": 6.06, "spin_orbit_coupling_included": true, "bare_ionisation_energy_eV": 7.26, "bare_electron_affinity_eV": -0.03}, "film": {"formula": "HfO2", "space_group": "P4_2/nmc", "lattice_lengths_A": [3.564, 3.564, 5.152], "face": "(100)", "cells_in_the_ending": 1, "outer_planes_before_relaxing": "HfO₂, HfO₂ at 1.8 Å", "on_the_relaxed_bare_face": "each element's outermost atom lies at a depth of 0.0 Å for O and 0.4 Å for Hf", "note": "The lattice lengths are the unstrained crystal's, and the bare levels the strained film's.", "hse06_gap_eV": 6.3, "r2scan_rvv10_gap_without_spin_orbit_coupling_eV": 5.16, "spin_orbit_coupling_included": true, "bare_ionisation_energy_eV": 7.12, "bare_electron_affinity_eV": 0.81}, "fit": "3 cells of HfO₂(100) on 2 of HfSiO₄(101), with [011] along [010], in 58.1 Å² and 219 atoms; the film is strained by +5.0% and +0.5% in the plane and −2.0% along its normal", "values": {"valence_offset_eV": 0.34, "conduction_offset_eV": -0.65, "work_of_separation_J_per_m2": 2.61, "shortest_distance_across_A": 2.01, "interface_dipole_eV": 0.19, "alignment": "straddling (type I), with the lower conduction edge in HfO₂ and the higher valence edge in HfO₂"}, "standard_errors": {}, "definitions": {"valence_offset_eV": "The film's valence edge less the substrate's.", "conduction_offset_eV": "The film's conduction edge less the substrate's.", "work_of_separation_J_per_m2": "The energy to part the interface into two relaxed slabs, with the film still strained.", "shortest_distance_across_A": "The shortest distance between an atom of the substrate and one of the film.", "interface_dipole_eV": "How far joining raises the film's levels against the substrate's, from where a common vacuum level puts them."}, "search": ["the learned potential PET-MAD, with D3's dispersion, relaxed 32 placings, and has a work of separation of 2.54 J/m² for this one", "HfSiO₄ ends, before relaxing and in one cell of its face, in Hf, O₃ at 0.4 Å, SiO at 1.1 Å, SiO at 2.2 Å", "HfO₂ ends, before relaxing and in one cell of its face, in HfO₂, HfO₂ at 1.8 Å"], "other_endings": [], "bonding": "shortest distance across 2.01 Å (O–Hf, the film's atom first); contacts within 1.17 times their covalent radii and 0.7 Å of both atoms' shortest: O–Hf 8.6 per nm² at 2.01–2.75 Å, Hf–O 8.6 per nm² at 2.16–2.32 Å", "structure": {"cell_A": [[-3.9, 5.271, 0.0], [-7.125, -5.271, 0.0], [0.0, 0.0, 53.76]], "symbols": "Hf O O O O Si Si O O O O Hf Hf O O O O Si Si O O O O Hf Hf O O O O Si Si O O O O Hf Hf O O O O Si Si O O O O Hf Hf O O O O Si Si O O O O Hf Hf O O O O Si Si O O O O Hf Hf O O O O Si Si O O O O Hf Hf O O O O Si Si O O O O Hf Hf O O O O Si Si O O O O Hf Hf O O O O Si Si O O O O Hf Hf O O Hf O O Hf O O Hf O O Hf O O Hf O O Hf O O Hf O O Hf O O Hf O O Hf O O Hf O O Hf O O Hf O O Hf O O Hf O O Hf O O Hf O O Hf O O Hf O O Hf O O Hf O O Hf O O Hf O O Hf O O Hf O O Hf O O Hf O O Hf O O Hf O O Hf O O Hf O O Hf O O", "substrate_atoms": 120, "positions_from_the_learned_potential_A": [[-8.14, -1.94, 7.05], [-9.51, -0.5, 6.88], [-7.16, -3.67, 6.88], [-2.64, 2.13, 7.34], [-6.58, -0.79, 7.7], [-5.23, 0.2, 7.62], [-2.56, 2.19, 8.92], [-8.35, -2.1, 9.07], [-5.11, 0.3, 9.3], [-3.82, 2.77, 9.73], [-2.38, 0.81, 9.73], [-6.82, -0.97, 10.02], [-4.12, 1.03, 11.09], [-7.16, -2.73, 11.44], [-8.61, -0.78, 11.44], [-5.86, -0.26, 11.7], [-2.65, 2.11, 12.2], [-8.47, -2.19, 12.22], [-5.72, -0.15, 13.32], [-4.41, 0.81, 13.34], [-8.34, -2.09, 13.83], [-1.51, 0.39, 14.11], [-3.97, 3.71, 14.11], [-2.96, 1.89, 14.42], [-7.33, -1.35, 15.52], [-3.27, 0.15, 15.83], [-4.71, 2.1, 15.83], [-1.96, 2.63, 16.12], [-5.88, -0.27, 16.61], [-4.58, 0.69, 16.63], [-8.94, -2.54, 17.73], [-7.64, -1.57, 17.75], [-4.44, 0.8, 18.24], [-3.12, 3.28, 18.53], [-1.68, 1.33, 18.53], [-6.19, -0.5, 18.83], [-3.43, 1.54, 19.93], [-6.5, -2.24, 20.24], [-7.94, -0.29, 20.24], [-5.18, 0.24, 20.53], [-1.98, 2.61, 21.02], [-7.8, -1.69, 21.04], [-5.04, 0.35, 22.14], [-3.74, 1.31, 22.16], [-7.66, -1.59, 22.65], [-0.85, 0.88, 22.92], [-3.29, 4.21, 22.94], [-2.29, 2.39, 23.26], [-6.65, -0.84, 24.33], [-2.58, 0.68, 24.73], [-4.02, 2.62, 24.71], [-8.33, -2.22, 24.95], [-5.15, 0.23, 25.42], [-3.87, 1.24, 25.55], [-8.25, -2.05, 26.57], [-7.04, -0.95, 26.57], [-3.85, 1.33, 27.18], [-9.61, -1.5, 27.17], [-7.76, -3.31, 27.46], [-5.47, -0.1, 27.54], [-6.52, 3.33, 7.05], [-3.99, -0.5, 6.88], [-5.54, 1.6, 6.88], [-8.15, 2.13, 7.34], [-1.06, -0.79, 7.7], [-10.75, 0.2, 7.62], [-4.17, -3.08, 8.92], [-2.84, -2.1, 9.07], [-6.72, -4.97, 9.3], [-5.44, -2.5, 9.73], [-7.89, 0.81, 9.73], [-1.31, -0.97, 10.02], [-5.74, -4.24, 11.09], [-5.55, 2.54, 11.44], [-3.1, -0.78, 11.44], [-0.35, -0.26, 11.7], [-8.17, 2.11, 12.2], [-2.96, -2.19, 12.22], [-4.11, 5.12, 13.32], [-6.03, -4.46, 13.34], [-2.82, -2.09, 13.83], [-7.02, 0.39, 14.11], [-5.58, -1.56, 14.11], [-4.58, -3.38, 14.42], [-1.82, -1.35, 15.52], [-8.78, 0.15, 15.83], [-6.33, -3.17, 15.83], [-3.57, -2.64, 16.12], [-4.27, 5.0, 16.61], [-6.19, -4.58, 16.63], [-3.43, -2.54, 17.73], [-2.13, -1.57, 17.75], [-6.05, -4.47, 18.24], [-4.74, -1.99, 18.53], [-7.19, 1.33, 18.53], [-0.68, -0.5, 18.83], [-5.04, -3.73, 19.93], [-4.88, 3.03, 20.24], [-2.43, -0.29, 20.24], [-6.8, -5.03, 20.53], [-7.49, 2.61, 21.02], [-2.29, -1.69, 21.04], [-6.66, -4.92, 22.14], [-5.35, -3.96, 22.16], [-2.16, -1.59, 22.66], [-6.34, 0.9, 22.93], [-4.91, -1.06, 22.93], [-7.8, 2.38, 23.24], [-1.16, -0.84, 24.34], [-8.13, 0.62, 24.58], [-5.62, -2.64, 24.68], [-6.81, 3.07, 24.98], [-6.82, -4.98, 25.39], [-9.37, 1.21, 25.44], [-6.62, 3.19, 26.59], [-1.47, -1.05, 26.49], [-9.11, 1.28, 27.02], [-3.93, -1.46, 27.48], [-6.57, 1.79, 27.44], [-3.84, 5.16, 27.53], [-7.34, 1.72, 46.55], [-9.2, 0.74, 46.83], [-5.74, -2.04, 46.88], [-9.21, -0.83, 45.31], [-7.35, 0.25, 45.09], [-3.8, -2.35, 45.01], [-7.36, 2.06, 43.16], [-9.24, 1.17, 43.15], [-5.67, -1.47, 43.32], [-9.31, -0.47, 41.51], [-7.46, 0.51, 41.51], [-3.64, -2.11, 41.51], [-7.44, 2.11, 39.77], [-9.3, 1.12, 39.77], [-5.54, -1.52, 39.77], [-9.31, -0.47, 38.02], [-7.46, 0.51, 38.02], [-3.64, -2.11, 38.02], [-7.44, 2.11, 36.28], [-9.3, 1.12, 36.28], [-5.54, -1.52, 36.28], [-9.31, -0.47, 34.53], [-7.46, 0.51, 34.53], [-3.64, -2.11, 34.53], [-7.5, 2.4, 32.64], [-9.25, 1.19, 32.7], [-5.17, -1.36, 32.73], [-9.45, -0.35, 31.05], [-7.65, 0.55, 30.55], [-3.5, -2.12, 30.49], [-4.33, -3.18, 28.85], [-9.87, 0.82, 29.25], [-5.88, -1.75, 29.05], [-7.12, -3.55, 46.55], [-1.85, 0.74, 46.83], [-9.41, -2.04, 46.88], [-1.86, -0.83, 45.31], [-7.13, -5.02, 45.09], [-7.48, -2.35, 45.01], [-7.13, -3.22, 43.16], [-1.89, 1.17, 43.15], [-9.35, -1.47, 43.32], [-1.96, -0.47, 41.51], [-7.23, -4.76, 41.51], [-7.31, -2.11, 41.51], [-7.21, -3.16, 39.77], [-1.95, 1.12, 39.77], [-9.22, -1.52, 39.77], [-1.96, -0.47, 38.02], [-7.23, -4.76, 38.02], [-7.31, -2.11, 38.02], [-7.21, -3.16, 36.28], [-1.95, 1.12, 36.28], [-9.22, -1.52, 36.28], [-1.96, -0.47, 34.53], [-7.23, -4.76, 34.53], [-7.31, -2.11, 34.53], [-7.26, -3.24, 32.87], [-1.94, 1.28, 33.14], [-9.31, -1.46, 32.74], [-1.89, -0.75, 30.64], [-7.43, -4.65, 31.22], [-7.06, -1.98, 31.3], [-7.52, -3.06, 29.64], [-1.94, 0.84, 29.27], [-9.14, -1.87, 29.73], [-3.67, 1.72, 46.55], [-5.52, 0.74, 46.83], [-5.97, 3.24, 46.88], [-5.53, -0.83, 45.31], [-3.68, 0.25, 45.09], [-4.03, 2.92, 45.01], [-3.68, 2.06, 43.16], [-5.56, 1.17, 43.15], [-2.0, -1.47, 43.32], [-5.64, -0.47, 41.51], [-3.78, 0.51, 41.51], [-3.86, 3.16, 41.51], [-3.76, 2.11, 39.77], [-5.62, 1.12, 39.77], [-5.77, 3.75, 39.77], [-5.64, -0.47, 38.02], [-3.78, 0.51, 38.02], [-3.86, 3.16, 38.02], [-3.76, 2.11, 36.28], [-5.62, 1.12, 36.28], [-5.77, 3.75, 36.28], [-5.64, -0.47, 34.53], [-3.78, 0.51, 34.53], [-3.86, 3.16, 34.53], [-3.74, 2.04, 32.79], [-5.78, 1.18, 32.57], [-2.13, -1.34, 32.67], [-5.73, -0.3, 31.02], [-3.62, 0.58, 31.16], [-4.15, 3.15, 31.14], [-3.64, 2.05, 29.4], [-5.27, 0.79, 29.34], [-4.68, 3.83, 28.91]], "relaxed_positions_A": [[-8.14, -1.94, 7.05], [-9.51, -0.5, 6.88], [-7.16, -3.67, 6.88], [-2.64, 2.13, 7.34], [-6.58, -0.79, 7.7], [-5.23, 0.2, 7.62], [-2.56, 2.19, 8.92], [-8.35, -2.1, 9.07], [-5.11, 0.3, 9.3], [-3.82, 2.77, 9.73], [-2.38, 0.81, 9.73], [-6.82, -0.97, 10.02], [-4.12, 1.03, 11.09], [-7.16, -2.73, 11.44], [-8.61, -0.78, 11.44], [-5.86, -0.26, 11.7], [-2.65, 2.11, 12.2], [-8.47, -2.19, 12.22], [-5.72, -0.15, 13.32], [-4.41, 0.81, 13.34], [-8.34, -2.09, 13.83], [-1.51, 0.39, 14.11], [-3.97, 3.71, 14.11], [-2.96, 1.89, 14.42], [-7.33, -1.35, 15.52], [-3.27, 0.15, 15.83], [-4.71, 2.1, 15.83], [-1.96, 2.63, 16.12], [-5.88, -0.27, 16.61], [-4.58, 0.69, 16.63], [-8.94, -2.54, 17.73], [-7.64, -1.57, 17.75], [-4.44, 0.8, 18.24], [-3.12, 3.28, 18.53], [-1.68, 1.33, 18.53], [-6.19, -0.5, 18.83], [-3.43, 1.54, 19.93], [-6.5, -2.24, 20.24], [-7.94, -0.29, 20.24], [-5.18, 0.24, 20.53], [-1.98, 2.61, 21.02], [-7.8, -1.69, 21.04], [-5.04, 0.35, 22.14], [-3.74, 1.31, 22.16], [-7.66, -1.59, 22.65], [-0.85, 0.88, 22.92], [-3.29, 4.21, 22.94], [-2.29, 2.38, 23.26], [-6.66, -0.84, 24.33], [-2.58, 0.67, 24.72], [-4.02, 2.62, 24.7], [-8.34, -2.21, 24.95], [-5.15, 0.22, 25.42], [-3.87, 1.24, 25.54], [-8.26, -2.04, 26.57], [-7.05, -0.93, 26.57], [-3.84, 1.32, 27.18], [-9.63, -1.49, 27.18], [-7.75, -3.29, 27.45], [-5.47, -0.11, 27.54], [-6.52, 3.33, 7.05], [-3.99, -0.5, 6.88], [-5.54, 1.6, 6.88], [-8.15, 2.13, 7.34], [-1.06, -0.79, 7.7], [-10.75, 0.2, 7.62], [-4.17, -3.08, 8.92], [-2.84, -2.1, 9.07], [-6.72, -4.97, 9.3], [-5.44, -2.5, 9.73], [-7.89, 0.81, 9.73], [-1.31, -0.97, 10.02], [-5.74, -4.24, 11.09], [-5.55, 2.54, 11.44], [-3.1, -0.78, 11.44], [-0.35, -0.26, 11.7], [-8.17, 2.11, 12.2], [-2.96, -2.19, 12.22], [-4.11, 5.12, 13.32], [-6.03, -4.46, 13.34], [-2.82, -2.09, 13.83], [-7.02, 0.39, 14.11], [-5.58, -1.56, 14.11], [-4.58, -3.38, 14.42], [-1.82, -1.35, 15.52], [-8.78, 0.15, 15.83], [-6.33, -3.17, 15.83], [-3.57, -2.64, 16.12], [-4.27, 5.0, 16.61], [-6.19, -4.58, 16.63], [-3.43, -2.54, 17.73], [-2.13, -1.57, 17.75], [-6.05, -4.47, 18.24], [-4.74, -1.99, 18.53], [-7.19, 1.33, 18.53], [-0.68, -0.5, 18.83], [-5.04, -3.73, 19.93], [-4.88, 3.03, 20.24], [-2.43, -0.29, 20.24], [-6.8, -5.03, 20.53], [-7.49, 2.61, 21.02], [-2.29, -1.69, 21.04], [-6.66, -4.92, 22.14], [-5.35, -3.96, 22.16], [-2.16, -1.59, 22.66], [-6.34, 0.9, 22.94], [-4.91, -1.06, 22.93], [-7.81, 2.38, 23.24], [-1.15, -0.84, 24.34], [-8.14, 0.62, 24.58], [-5.62, -2.64, 24.68], [-6.81, 3.06, 24.98], [-6.83, -4.98, 25.4], [-9.38, 1.21, 25.45], [-6.61, 3.17, 26.59], [-1.47, -1.06, 26.49], [-9.11, 1.29, 27.02], [-3.93, -1.47, 27.48], [-6.56, 1.78, 27.44], [-3.86, 5.17, 27.54], [-7.33, 1.72, 46.54], [-9.18, 0.75, 46.81], [-5.73, -2.03, 46.86], [-9.2, -0.83, 45.29], [-7.34, 0.26, 45.08], [-3.79, -2.35, 45.0], [-7.34, 2.06, 43.15], [-9.23, 1.17, 43.14], [-5.66, -1.46, 43.31], [-9.3, -0.47, 41.5], [-7.44, 0.52, 41.5], [-3.63, -2.11, 41.5], [-7.42, 2.11, 39.76], [-9.28, 1.12, 39.75], [-5.53, -1.52, 39.75], [-9.3, -0.47, 38.01], [-7.44, 0.52, 38.01], [-3.63, -2.11, 38.01], [-7.42, 2.11, 36.26], [-9.28, 1.12, 36.26], [-5.53, -1.52, 36.26], [-9.3, -0.47, 34.52], [-7.44, 0.52, 34.52], [-3.63, -2.11, 34.52], [-7.49, 2.42, 32.64], [-9.23, 1.19, 32.67], [-5.14, -1.35, 32.72], [-9.44, -0.35, 31.04], [-7.64, 0.54, 30.47], [-3.52, -2.1, 30.49], [-4.33, -3.21, 28.84], [-9.88, 0.82, 29.24], [-5.88, -1.76, 29.05], [-7.11, -3.55, 46.54], [-1.83, 0.75, 46.81], [-9.4, -2.03, 46.86], [-1.85, -0.83, 45.29], [-7.12, -5.02, 45.08], [-7.46, -2.35, 45.0], [-7.12, -3.21, 43.15], [-1.88, 1.17, 43.14], [-9.34, -1.46, 43.31], [-1.95, -0.47, 41.5], [-7.22, -4.75, 41.5], [-7.3, -2.11, 41.5], [-7.2, -3.16, 39.76], [-1.93, 1.12, 39.75], [-9.2, -1.52, 39.75], [-1.95, -0.47, 38.01], [-7.22, -4.75, 38.01], [-7.3, -2.11, 38.01], [-7.2, -3.16, 36.26], [-1.93, 1.12, 36.26], [-9.2, -1.52, 36.26], [-1.95, -0.47, 34.52], [-7.22, -4.75, 34.52], [-7.3, -2.11, 34.52], [-7.25, -3.25, 32.87], [-1.93, 1.29, 33.14], [-9.32, -1.46, 32.73], [-1.88, -0.75, 30.63], [-7.43, -4.65, 31.23], [-7.05, -1.96, 31.31], [-7.51, -3.04, 29.64], [-1.91, 0.83, 29.24], [-9.14, -1.88, 29.74], [-3.66, 1.72, 46.54], [-5.51, 0.75, 46.81], [-5.95, 3.24, 46.86], [-5.52, -0.83, 45.29], [-3.67, 0.26, 45.08], [-4.01, 2.92, 45.0], [-3.67, 2.06, 43.15], [-5.55, 1.17, 43.14], [-1.99, -1.46, 43.31], [-5.63, -0.47, 41.5], [-3.77, 0.52, 41.5], [-3.85, 3.16, 41.5], [-3.75, 2.11, 39.76], [-5.61, 1.12, 39.75], [-5.75, 3.75, 39.75], [-5.63, -0.47, 38.01], [-3.77, 0.52, 38.01], [-3.85, 3.16, 38.01], [-3.75, 2.11, 36.26], [-5.61, 1.12, 36.26], [-5.75, 3.75, 36.26], [-5.63, -0.47, 34.52], [-3.77, 0.52, 34.52], [-3.85, 3.16, 34.52], [-3.73, 2.04, 32.78], [-5.78, 1.17, 32.54], [-2.11, -1.34, 32.66], [-5.7, -0.3, 31.01], [-3.59, 0.59, 31.15], [-4.15, 3.15, 31.12], [-3.62, 2.05, 29.37], [-5.24, 0.78, 29.33], [-4.68, 3.82, 28.9]], "largest_force_eV_per_A": 0.075}, "run_times": ["structure search with the learned potential PET-MAD and D3 (219 atoms): 775 s on 16 vCPUs (AMD EPYC).", "r²SCAN+rVV10 potentials and edges of a bulk crystal in our DFT code, 2 runs (6 to 12 atoms): 4 to 7 s each on 16 vCPUs (AMD EPYC).", "HSE06 band edges of a bulk crystal in our DFT code, 2 runs (6 to 12 atoms): 7 to 29 s each on 16 vCPUs (AMD EPYC, Intel Xeon).", "r²SCAN+rVV10 relaxation of a slab in our DFT code, 3 runs (99 to 219 atoms): 88 to 1,013 s each on 16 vCPUs (AMD EPYC, Intel Xeon).", "r²SCAN+rVV10 single point of a slab in our DFT code, 3 runs (99 to 219 atoms): 65 to 594 s each on 16 vCPUs (AMD EPYC, Intel Xeon)."]}